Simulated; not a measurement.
{"reaction": "CoCl2 + SiH2Cl2 → CoHCl + SiHCl3", "what": "Exchange of ligands in the gas: Cl on Co changes places with H on the Si of SiH2Cl2.", "about": "One reaction of two uncharged molecules in the gas. The first is a precursor for atomic layer or chemical vapour deposition, a fragment of one or the product of its earlier exchanges, and the other a co-reactant, etchant, by-product or radical that it may meet. Such reactions run where doses overlap, and are only analogues of those on a surface. The reaction was listed by rule, so the same pair may react faster in another way, and its molecules may never have been made. Each is taken as a monomer, though some, such as BH3 and many of Al's, dimerise. Formulas show which atoms are joined, and no multiple bonds.", "method": {"program": "PySCF 2.15.1, in Gaussian basis sets with density fitting. Elements beyond Kr have scalar-relativistic core potentials, and lighter ones no relativity.", "search": "The learned potential OrbMol-v2 searched each molecule's shapes, conformers and spins. It sought the path from random guesses with the bonds half made, and by drawing the free molecules together, and followed each saddle down on both sides. Isomers of one complex are taken to interconvert freely.", "structures": "The lowest few forms of each molecule and the lowest path's saddles were relaxed in ωB97X-D3(BJ), in def2-TZVP with def2-SVP on C and H. So were that path's intermediates, and the reactants' complex and the deepest one where the potential binds them by over 34 kJ/mol, in one whole spin. That functional also gave the harmonic vibrations (by finite differences), the dipoles, the Mayer bond orders and the Hirshfeld charges, whose free atoms are spherical, spin-restricted Hartree–Fock ones.", "energies": "Single points on those structures in def2-TZVPD, with no counterpoise correction. ωB97M-V is the main method, and each molecule has the spin that is lowest in it. Open shells are unrestricted, and so is a singlet saddle, pair's complex or molecule with a partly filled d shell, where ωB97X-D3(BJ) finds that lower. Those states were tested for stability only in that functional, from which the others start. The d⁰ molecules of Cr, Ru and Os were tested too, unless a doubt says otherwise, but are taken as open shells only where all four functionals prefer that by 8 kJ/mol or more, since exact exchange favours it. Other singlet molecules are restricted and untested. r²SCAN has no exact exchange, and usually puts barriers too low. Spin–orbit coupling is left out, but for the levels of free O, OH and halogen atoms, which are from separate first-order PBE0 runs in our DFT code.", "CCSD(T)": "On restricted Hartree–Fock orbitals with a frozen core, in def2-TZVPP, plus MP2's change on going to def2-QZVPP. It isn't extrapolated to a complete basis. Transition metals' outer s and p shells, and the d shells of Ga to Br and In to I, are correlated in these valence bases with no counterpoise correction, which overbinds their saddles and complexes (by up to 26 kJ/mol, or 39%, in a few tests in MP2).", "thermal_terms": "Ideal gases at 1 bar, of rigid rotors with unscaled harmonic vibrations, each in one conformer. The entropy of modes under about 100 cm⁻¹ is damped by Grimme's formula. All the methods share these terms.", "rates": "Transition-state theory from the free reactants over each saddle, with Eckart's tunnelling. That is in series with their meeting, as hard spheres 5 Å across, and with the products' parting, by detailed balance with such a meeting (or for a single product, with its falling apart at kT/h). They're forward rates, in the limit of high pressure, with any complex in a steady state. An error of 10 kJ/mol changes one eightfold at 300 °C. The shared entropies' error can be tenfold too, and isn't in the spread."}, "known_errors": ["Against measurements on small molecules, ωB97M-V missed three of our five marks. Its reaction enthalpies are off by 7 kJ/mol on average (8%) in 27 cases with no transition metal, which passed, and by 20 (24%) in 14 with one, which missed. Its 16 rates of abstraction are off threefold on average, which passed. Its 12 other rates are off twentyfold, and their changes between like cases by 106%, which missed. The worst are its only two of transition metals: Ti(NMe2)4 with NH3 is ten million times too slow, for no known reason, and Fe(CO)4 with H2, which changes spin, 20,000 times too fast. Its 20 activation energies are off by 7 kJ/mol (42%), which missed. In that order CCSD(T), which lacks that Ti case, is off by 6%, 16%, elevenfold, eightfold and 21%. Four more cases have no calculated rate. Nearly all the rates are of silanes and germanes, and none is of Mo, W, Ru, Rh or Ir, nor of an exchange between centres, a silylation, an addition to an oxo or a transfer of O.", "In 47 random cases with a rate, most of them small, a separate search from other random starts gave one over ten times higher in 1 (2%), by 300,000 times, and over ten times lower in 2.", "DFT refines only the potential's lowest saddle for a stage, unless that fails. "], "molecules": {"CoCl2": {"spin": "quartet", "reacting_bonds": ["Co–Cl 2.09 Å, order 1.13"], "charges_e": ["Co +0.44"], "dipole_D": 0.0, "symmetry_number": 2}, "SiH2Cl2": {"spin": "singlet", "reacting_bonds": ["Si–H 1.47 Å, order 0.94"], "charges_e": ["Si +0.35"], "dipole_D": 1.23, "symmetry_number": 2}, "CoHCl": {"spin": "quartet", "reacting_bonds": ["Co–H 1.57 Å, order 0.96"], "charges_e": ["Co +0.47"], "dipole_D": 1.79, "symmetry_number": 1}, "SiHCl3": {"spin": "singlet", "reacting_bonds": ["Si–Cl 2.03 Å, order 1.22"], "charges_e": ["Si +0.35"], "dipole_D": 0.83, "symmetry_number": 3}}, "reaction_enthalpy_at_298_K_kJ_mol": {"ωB97M-V": 61.1, "PW6B95-D3(BJ)": 63.7, "PBE0-D3(BJ)": 59.4, "r²SCAN-D4": 71.2, "CCSD(T)": 64.9, "range": "11.8 kJ/mol, 18% of their mean size", "signs": "agree"}, "of_which_zero_point_kJ_mol": -5.6, "reaction_entropy_at_298_K_J_mol_K": 0.4, "ωB97M-V_reaction_free_energy_at_1_bar_kJ_mol": {"100 °C": 60.5, "200 °C": 59.5, "300 °C": 58.4, "400 °C": 57.1}, "paths": [{"whole_spin": "quartet", "tries": 192, "path": "The lowest found. A lower one may exist.", "stages": [{"saddle_between": "the reactants' complex and the products' complex, by descents in DFT", "imaginary_mode_cm-1": "136i", "enthalpy_over_the_free_reactants_at_298_K_kJ_mol": {"ωB97M-V": 51.7, "PW6B95-D3(BJ)": 38.2, "PBE0-D3(BJ)": 39.2, "r²SCAN-D4": 36.8, "CCSD(T)": 47.8, "range": "14.9 kJ/mol, 35% of their mean size", "signs": "agree"}, "of_which_zero_point_kJ_mol": 2.5, "entropy_at_298_K_J_mol_K": -154.2, "parting": ["Co–Cl 2.32 Å, order 0.57", "Si–H 1.60 Å, order 0.59"], "forming": ["Co–H 1.74 Å, order 0.35", "Si–Cl 2.34 Å, order 0.66"], "other_bonds_between_the_two": ["Co–Si 2.57 Å, order 0.28", "Co–Cl 2.49 Å, order 0.35"], "charge_on_the_first_reactants_atoms_e": -0.04, "spin_on_them": 2.86, "structure_Å": "Co 0.00 0.00 0.00; Cl 1.96 -0.36 -0.72; Cl -1.54 1.28 1.16; Cl -4.29 -0.04 0.74; Si -2.39 -0.80 0.52; H -2.74 -2.21 0.80; H -0.89 -1.17 0.94; Cl -1.88 -0.61 -1.51"}], "lowest_complexes_found": [{"what": "the reactants' complex", "enthalpy_over_the_free_reactants_at_298_K_kJ_mol": {"ωB97M-V": -37.2, "PW6B95-D3(BJ)": -39.1, "PBE0-D3(BJ)": -40.7, "r²SCAN-D4": -36.6, "range": "4.1 kJ/mol, 11% of their mean size", "signs": "agree"}, "entropy_at_298_K_J_mol_K": -132.1, "parting": ["Co–Cl 2.16 Å, order 0.92", "Si–H 1.47 Å, order 0.95"], "forming": ["Co–H 3.75 Å, order 0.00", "Si–Cl 3.21 Å, order 0.10"], "other_bonds_between_the_two": ["Co–Cl 2.45 Å, order 0.38"], "charge_on_the_first_reactants_atoms_e": -0.16, "spin_on_them": 2.94}, {"what": "an intermediate with both the old and the new bonds, off the path that was found", "enthalpy_over_the_free_reactants_at_298_K_kJ_mol": {"ωB97M-V": 41.6, "PW6B95-D3(BJ)": 26.5, "PBE0-D3(BJ)": 26.8, "r²SCAN-D4": 23.3, "range": "18.3 kJ/mol, 62% of their mean size", "signs": "agree"}, "entropy_at_298_K_J_mol_K": -142.1, "parting": ["Co–Cl 2.41 Å, order 0.46", "Si–H 1.59 Å, order 0.60"], "forming": ["Co–H 1.73 Å, order 0.35", "Si–Cl 2.20 Å, order 0.81"], "other_bonds_between_the_two": ["Co–Si 2.53 Å, order 0.29", "Co–Cl 2.40 Å, order 0.47"], "charge_on_the_first_reactants_atoms_e": 0.01, "spin_on_them": 2.85}]}], "rates": {"°C": [100, 200, 300, 400], "log10_rate_constant_cm3_per_molecule_and_s": {"ωB97M-V": [-21.7, -20.1, -18.9, -18.1], "PW6B95-D3(BJ)": [-19.9, -18.6, -17.7, -17.1], "PBE0-D3(BJ)": [-20.0, -18.7, -17.8, -17.2], "r²SCAN-D4": [-19.8, -18.4, -17.6, -17.0], "CCSD(T)": [-21.2, -19.6, -18.6, -17.8], "range": [1.9, 1.7, 1.3, 1.1]}, "ωB97M-V_log10_chance_per_collision": [-12.2, -10.6, -9.5, -8.7], "ωB97M-V_limited_at_300_°C_by": "a saddle", "ωB97M-V_tunnelling_factor_at_the_highest_saddle": [1.0, 1.0, 1.0, 1.0]}, "run_times": ["search over shapes, conformers and spins, with the learned potential OrbMol-v2, 4 runs (3 to 5 atoms): 10 to 15 s each on 4 vCPUs (AMD EPYC, Intel Xeon).", "ωB97X-D3(BJ) relaxations and vibrations, and single points in four functionals, in PySCF, 2 runs (3 atoms): 158 to 1,022 s each on 16 vCPUs (AMD EPYC).", "ωB97X-D3(BJ) relaxations and vibrations, and single points in four functionals, in PySCF (5 atoms): 66 s on 4 vCPUs (AMD EPYC).", "ωB97X-D3(BJ) relaxations and vibrations, and single points in four functionals, in PySCF (5 atoms): 83 s on 8 vCPUs (Intel Xeon).", "search for a reaction's path, with the learned potential OrbMol-v2, 2 runs (8 atoms): 141 to 274 s each on 16 vCPUs (AMD EPYC).", "ωB97X-D3(BJ) saddle search and vibrations, and single points in four functionals, in PySCF (8 atoms): 4,381 s on 8 vCPUs (AMD EPYC).", "ωB97X-D3(BJ) single points along a path, in PySCF (8 atoms): 3,477 s on 8 vCPUs (Intel Xeon).", "ωB97X-D3(BJ) relaxation of a complex, its vibrations, and single points in four functionals, in PySCF, 2 runs (8 atoms): 1,820 to 2,348 s each on 8 vCPUs (AMD EPYC).", "CCSD(T) in a triple-zeta basis, and MP2 in that and a quadruple-zeta one, in PySCF (8 atoms): 14,526 s on 16 vCPUs (AMD EPYC).", "CCSD(T) in a triple-zeta basis, and MP2 in that and a quadruple-zeta one, in PySCF (3 atoms): 379 s on 8 vCPUs (AMD EPYC).", "CCSD(T) in a triple-zeta basis, and MP2 in that and a quadruple-zeta one, in PySCF, 3 runs (3 to 5 atoms): 63 to 143 s each on 4 vCPUs (AMD EPYC, Intel Xeon)."]}